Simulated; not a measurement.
{"formula": "Ti2Ta3Si4", "space_group": "P2_1/c", "property": "Bader charges", "method": {"name": "r²SCAN, with Bader's analysis of the density", "program": "our DFT code", "known_error": "In our tests on over 100 crystals, our DFT code's and VASP's mean charges of an element differed by 0.01 e in the median, and by about 0.3 e at most, in perchlorates, where our DFT code's match a calculation with all the electrons."}, "notes": ["Sites are numbered by element in the order of the structure's list, and are given only where an element's atoms differ by 0.05 e or more.", "A Bader charge is not an oxidation state: in a salt it's usually smaller, and in an alloy it also counts how the atoms share the space.", "Our own script averages the atoms' charges, and gives any maximum of the density on a bond between two like atoms of a non-metal or metalloid to those atoms.", "Electrons between the atoms, as in an electride, count as an atom's unless the density has a maximum there.", "The values leave out spin–orbit coupling."], "structure": {"cell": {"a": 6.729, "b": 6.756, "c": 6.54, "beta": 109.35}, "sites": [["Ti", "4e", 0.3159, 0.1702, 0.4431], ["Ta", "2a", 0, 0, 0], ["Ta", "4e", 0.2491, 0.6816, 0.2555], ["Si", "4e", 0.0218, 0.1283, 0.631], ["Si", "4e", 0.4252, 0.5278, 0.649]], "relaxed_in": "r²SCAN", "starting_structure": "a guess, made by putting other elements into a known structure and scaling its cell"}, "values": {"mean_charges_e": {"Ti": 1.33, "Ta": 0.78, "Si": -1.25}, "charges_of_unlike_sites_e": {"Si1": -1.21, "Si2": -1.29}, "mean_basin_volumes_Å3": {"Ti": 11.1, "Ta": 15.0, "Si": 18.2}}, "ground_state": {"method": "r²SCAN", "program": "our DFT code", "energy_above_hull_meV_per_atom": 23, "magnetic_order": "none"}, "run_times": {"this_property": ["Our DFT code, r²SCAN single point with Bader charges (18 atoms, 336 k-points): 44 s on 16 vCPUs (Intel Xeon)."]}}